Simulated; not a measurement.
{"reaction": "WOF4 + SiH2Cl2 → WH(O)F3 + SiHCl2F", "what": "Exchange of ligands in the gas: F on W changes places with H on the Si of SiH2Cl2.", "about": "One reaction of two uncharged molecules in the gas. The first is a precursor for atomic layer or chemical vapour deposition, a fragment of one or the product of its earlier exchanges, and the other a co-reactant, etchant, by-product or radical that it may meet. Such reactions run where doses overlap, and are only analogues of those on a surface. The reaction was listed by rule, so the same pair may react faster in another way, and its molecules may never have been made. Each is taken as a monomer, though some, such as BH3 and many of Al's, dimerise. Formulas show which atoms are joined, and no multiple bonds.", "method": {"program": "PySCF 2.15.1, in Gaussian basis sets with density fitting. Elements beyond Kr have scalar-relativistic core potentials, and lighter ones no relativity.", "search": "The learned potential OrbMol-v2 searched each molecule's shapes, conformers and spins. It sought the path from random guesses with the bonds half made, and by drawing the free molecules together, and followed each saddle down on both sides. Isomers of one complex are taken to interconvert freely.", "structures": "The lowest few forms of each molecule and the lowest path's saddles were relaxed in ωB97X-D3(BJ), in def2-TZVP with def2-SVP on C and H. So were that path's intermediates, and the reactants' complex and the deepest one where the potential binds them by over 34 kJ/mol, in one whole spin. That functional also gave the harmonic vibrations (by finite differences), the dipoles, the Mayer bond orders and the Hirshfeld charges, whose free atoms are spherical, spin-restricted Hartree–Fock ones. A structure that is marked as repeated is ωB97X-V's instead, as are its vibrations.", "energies": "Single points on those structures in def2-TZVPD, with no counterpoise correction. ωB97M-V is the main method, and each molecule has the spin that is lowest in it. Open shells are unrestricted, and so is a singlet saddle, pair's complex or molecule with a partly filled d shell, where ωB97X-D3(BJ) finds that lower. Those states were tested for stability only in that functional, from which the others start. The d⁰ molecules of Cr, Ru and Os were tested too, unless a doubt says otherwise, but are taken as open shells only where all four functionals prefer that by 8 kJ/mol or more, since exact exchange favours it. Other singlet molecules are restricted and untested. r²SCAN has no exact exchange, and usually puts barriers too low. Spin–orbit coupling is left out, but for the levels of free O, OH and halogen atoms, which are from separate first-order PBE0 runs in our DFT code.", "CCSD(T)": "On restricted Hartree–Fock orbitals with a frozen core, in def2-TZVPP, plus MP2's change on going to def2-QZVPP. It isn't extrapolated to a complete basis. Transition metals' outer s and p shells, and the d shells of Ga to Br and In to I, are correlated in these valence bases with no counterpoise correction, which overbinds their saddles and complexes (by up to 26 kJ/mol, or 39%, in a few tests in MP2).", "thermal_terms": "Ideal gases at 1 bar, of rigid rotors with unscaled harmonic vibrations, each in one conformer. The entropy of modes under about 100 cm⁻¹ is damped by Grimme's formula. All the methods share these terms.", "rates": "Transition-state theory from the free reactants over each saddle, with Eckart's tunnelling. That is in series with their meeting, as hard spheres 5 Å across, and with the products' parting, by detailed balance with such a meeting (or for a single product, with its falling apart at kT/h). They're forward rates, in the limit of high pressure, with any complex in a steady state. An error of 10 kJ/mol changes one eightfold at 300 °C. The shared entropies' error can be tenfold too, and isn't in the spread."}, "known_errors": ["Against measurements on small molecules, ωB97M-V missed three of our five marks. Its reaction enthalpies are off by 7 kJ/mol on average (8%) in 27 cases with no transition metal, which passed, and by 20 (24%) in 14 with one, which missed. Its 16 rates of abstraction are off threefold on average, which passed. Its 12 other rates are off twentyfold, and their changes between like cases by 106%, which missed. The worst are its only two of transition metals: Ti(NMe2)4 with NH3 is ten million times too slow, for no known reason, and Fe(CO)4 with H2, which changes spin, 20,000 times too fast. Its 20 activation energies are off by 7 kJ/mol (42%), which missed. In that order CCSD(T), which lacks that Ti case, is off by 6%, 16%, elevenfold, eightfold and 21%. Four more cases have no calculated rate. Nearly all the rates are of silanes and germanes, and none is of Mo, W, Ru, Rh or Ir, nor of an exchange between centres, a silylation, an addition to an oxo or a transfer of O.", "In 47 random cases with a rate, most of them small, a separate search from other random starts gave one over ten times higher in 1 (2%), by 300,000 times, and over ten times lower in 2.", "DFT refines only the potential's lowest saddle for a stage, unless that fails. "], "molecules": {"WOF4": {"spin": "singlet", "reacting_bonds": ["W–F 1.85 Å, order 1.02"], "charges_e": ["W +1.01"], "dipole_D": 0.39, "symmetry_number": 4}, "SiH2Cl2": {"spin": "singlet", "reacting_bonds": ["Si–H 1.47 Å, order 0.94"], "charges_e": ["Si +0.35"], "dipole_D": 1.23, "symmetry_number": 2}, "WH(O)F3": {"spin": "singlet", "reacting_bonds": ["W–H 1.71 Å, order 0.94"], "charges_e": ["W +0.90"], "dipole_D": 0.6, "symmetry_number": 1}, "SiHCl2F": {"spin": "singlet", "reacting_bonds": ["Si–F 1.59 Å, order 1.15"], "charges_e": ["Si +0.43"], "dipole_D": 1.05, "symmetry_number": 1}}, "reaction_enthalpy_at_298_K_kJ_mol": {"ωB97M-V": -14.2, "PW6B95-D3(BJ)": -9.9, "PBE0-D3(BJ)": -7.2, "r²SCAN-D4": -0.7, "CCSD(T)": -14.2, "range": "13.5 kJ/mol, 146% of their mean size", "signs": "too near zero to tell"}, "of_which_zero_point_kJ_mol": 0.5, "reaction_entropy_at_298_K_J_mol_K": 19.8, "ωB97M-V_reaction_free_energy_at_1_bar_kJ_mol": {"100 °C": -21.7, "200 °C": -23.8, "300 °C": -25.9, "400 °C": -28.0}, "paths": [{"whole_spin": "singlet", "tries": 192, "path": "The lowest found. A lower one may exist.", "stages": [{"repeated": "So it was repeated in ωB97X-V, which gave any structure and vibrations here. ", "saddle_between": "the reactants' complex and the products' complex, by descents in DFT", "imaginary_mode_cm-1": "72i", "enthalpy_over_the_free_reactants_at_298_K_kJ_mol": {"ωB97M-V": 71.5, "PW6B95-D3(BJ)": 66.6, "PBE0-D3(BJ)": 71.0, "r²SCAN-D4": 70.2, "CCSD(T)": 71.4, "range": "4.9 kJ/mol, 7% of their mean size", "signs": "agree"}, "of_which_zero_point_kJ_mol": 4.3, "entropy_at_298_K_J_mol_K": -169.6, "parting": ["W–F 2.09 Å, order 0.42", "Si–H 1.62 Å, order 0.55"], "forming": ["W–H 1.91 Å, order 0.38", "Si–F 1.94 Å, order 0.49"], "other_bonds_between_the_two": ["W–Si 3.02 Å, order 0.18"], "charge_on_the_first_reactants_atoms_e": 0.01, "structure_Å": "W 0.00 0.00 0.00; F -1.78 0.22 0.43; F -0.83 0.21 -1.91; F 1.54 0.16 -0.99; F -0.02 -1.83 0.05; O 0.63 0.49 1.47; Cl -0.94 4.11 -1.26; Si -0.93 2.14 -1.93; H -2.36 1.92 -2.15; H -0.20 1.83 -0.52; Cl 0.38 2.19 -3.48"}], "lowest_complexes_found": [{"what": "the reactants' complex", "enthalpy_over_the_free_reactants_at_298_K_kJ_mol": {"ωB97M-V": -29.1, "PW6B95-D3(BJ)": -28.8, "PBE0-D3(BJ)": -24.5, "r²SCAN-D4": -27.0, "range": "4.6 kJ/mol, 17% of their mean size", "signs": "agree"}, "entropy_at_298_K_J_mol_K": -147.8, "parting": ["W–F 1.87 Å, order 0.93", "Si–H 1.47 Å, order 0.95"], "forming": ["W–H 3.76 Å, order 0.00", "Si–F 2.90 Å, order 0.03"], "other_bonds_between_the_two": ["W–Cl 2.89 Å, order 0.22"], "charge_on_the_first_reactants_atoms_e": -0.12}]}], "rates": {"°C": [100, 200, 300, 400], "log10_rate_constant_cm3_per_molecule_and_s": {"ωB97M-V": [-25.4, -23.2, -21.7, -20.6], "PW6B95-D3(BJ)": [-24.7, -22.6, -21.2, -20.2], "PBE0-D3(BJ)": [-25.3, -23.1, -21.6, -20.6], "r²SCAN-D4": [-25.2, -23.0, -21.6, -20.5], "CCSD(T)": [-25.4, -23.1, -21.7, -20.6], "range": [0.7, 0.6, 0.5, 0.4]}, "ωB97M-V_log10_chance_per_collision": [-15.8, -13.6, -12.2, -11.2], "ωB97M-V_limited_at_300_°C_by": "a saddle", "ωB97M-V_tunnelling_factor_at_the_highest_saddle": [1.0, 1.0, 1.0, 1.0]}, "run_times": ["search over shapes, conformers and spins, with the learned potential OrbMol-v2, 4 runs (5 to 6 atoms): 12 to 19 s each on 4 vCPUs (AMD EPYC, Intel Xeon).", "ωB97X-D3(BJ) relaxations and vibrations, and single points in four functionals, in PySCF, 2 runs (6 atoms): 139 to 185 s each on 8 vCPUs (AMD EPYC, Intel Xeon).", "ωB97X-D3(BJ) relaxations and vibrations, and single points in four functionals, in PySCF, 2 runs (5 atoms): 66 to 121 s each on 4 vCPUs (AMD EPYC, Intel Xeon).", "search for a reaction's path, with the learned potential OrbMol-v2, 2 runs (11 atoms): 237 to 461 s each on 16 vCPUs (AMD EPYC).", "ωB97X-D3(BJ) saddle search and vibrations, and single points in four functionals, in PySCF (11 atoms): 2,066 s on 16 vCPUs (AMD EPYC).", "ωB97X-V saddle search and vibrations, and single points in four functionals, in PySCF (11 atoms): 2,939 s on 32 vCPUs (AMD EPYC).", "ωB97X-D3(BJ) relaxation of a complex, its vibrations, and single points in four functionals, in PySCF (11 atoms): 784 s on 16 vCPUs (AMD EPYC).", "CCSD(T) in a triple-zeta basis, and MP2 in that and a quadruple-zeta one, in PySCF (11 atoms): 3,114 s on 32 vCPUs (Intel Xeon).", "CCSD(T) in a triple-zeta basis, and MP2 in that and a quadruple-zeta one, in PySCF, 2 runs (6 atoms): 277 to 486 s each on 8 vCPUs (AMD EPYC).", "CCSD(T) in a triple-zeta basis, and MP2 in that and a quadruple-zeta one, in PySCF, 2 runs (5 atoms): 63 to 154 s each on 4 vCPUs (AMD EPYC)."]}